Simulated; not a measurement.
{"formula": "Ti3NiGa2C", "space_group": "Fd-3m", "property": "orbital make-up of the electronic states", "method": {"name": "r²SCAN, with Löwdin's projections of the states", "program": "our DFT code", "known_error": "In our tests on 61 crystals, our DFT code and VASP agreed within 0.05 eV on a centre and 1 point on a share nine times in ten, but another choice of orbitals often changes a share by 10 to 60% of itself, and typically moves a centre by 0.1 eV, or by 0.3 for an early metal's d and 0.7 for a metal's p."}, "notes": ["Our DFT code projects the states on free atoms' orbitals, made orthogonal by Löwdin's method, and our own script averages over energy, so counts and shares are approximate.", "A shell's centre is the mean energy of the middle 80% of its filled states, over all its element's atoms, and its marks are the means around their 10% and 90% points. Its count includes its share of the bonds, so a formally empty shell has one too.", "Energies are from the Fermi level, and states are counted down to −12 eV, or −17 for Ti 3d, Ga 4s, Ga 4p and C 2p. A shell may have gaps between its marks, so its centre is a mean and needn't be a level. Weight in a distant band can pull a mark far out, and the centre too.", "Densities of states are of both spins, and are converged to about 5%, except beside narrow peaks and in dips. Those at the Fermi level are averaged over about 0.1 eV, so beside a steep edge they take in its tail.", "The rest of the states lies in shells that aren't named, such as most elements' outer s, or in no orbital, as between the atoms. Most metals' empty p shells aren't projected on, so their neighbours' counts and shares take in part of that weight."], "structure": {"origin_choice": 2, "cell": {"a": 11.349}, "sites": [["Ti", "48f", 0.434, 0.125, 0.125], ["Ni", "16c", 0, 0, 0], ["Ga", "32e", 0.2092, 0.2092, 0.2092], ["C", "16d", 0.5, 0.5, 0.5]], "relaxed_in": "r²SCAN", "starting_structure": "a guess, made by putting other elements into another crystal's structure, and relaxing or resizing it with learned potentials"}, "values": {"filled_shells": {"Ti 3d": {"electrons_per_atom": 2.8, "centre_eV": -2.0, "lower_mark_eV": -5.7, "upper_mark_eV": -0.2}, "Ni 3d": {"electrons_per_atom": 8.8, "centre_eV": -2.22, "lower_mark_eV": -3.4, "upper_mark_eV": -1.2}, "Ga 4s": {"electrons_per_atom": 1.1, "centre_eV": -7.01, "lower_mark_eV": -10.2, "upper_mark_eV": -3.3}, "Ga 4p": {"electrons_per_atom": 2.6, "centre_eV": -3.25, "lower_mark_eV": null, "upper_mark_eV": -0.8}, "C 2p": {"electrons_per_atom": 3.4, "centre_eV": -3.39, "lower_mark_eV": -4.9, "upper_mark_eV": -2.2}}, "states_at_the_fermi_level_per_eV_per_atom": 0.76, "mean_states_per_eV_per_atom_in_ranges_from_the_fermi_level": {"−1.5 to 0 eV": 0.68, "−0.3 to 0 eV": 0.71, "0 to 0.3 eV": 0.5, "0 to 1.5 eV": 0.58}, "shares_at_the_fermi_level_percent": {"Ti 3d": 74, "Ga 4p": 11, "Ni 3d": 8, "C 2p": 1, "Ga 4s": 1, "the rest": 5}, "states_at_the_fermi_level_per_eV_per_atom_of_its_element": {"Ti 3d": 1.31, "Ni 3d": 0.42, "Ga 4s": 0.015, "Ga 4p": 0.29, "C 2p": 0.048}}, "ground_state": {"method": "r²SCAN", "program": "our DFT code", "energy_above_hull_meV_per_atom": 0, "magnetic_order": "none"}, "notes_on_the_results": {"notes": ["Part of Ga 4p lies far down, among the s bands, which pull its lower mark down to −7.8 eV, so that isn't given as a value.", "Within 1.5 eV of the Fermi level the density of states, per eV and atom and averaged over about 0.1 eV, is highest (0.90) at −1.10 eV. Within 1.5 eV of the Fermi level it is lowest (0.25) at +0.30 eV."]}, "run_times": {"this_property": ["Our DFT code, r²SCAN single point with density of states (28 atoms, 6×6×6 k-mesh, 10×10×10 k-mesh for the density of states): 67 s on 16 vCPUs (Intel Xeon)."]}}